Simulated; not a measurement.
{"material": "amorphous Si₈₅Ta₁₅ oxynitride with 26% N", "family": "silicate, aluminate and oxynitride glasses", "design": {"Al": 0, "Mg": 0, "Sr": 0, "La": 0, "Y": 0, "Sc": 0, "Ta": 15, "Ti": 0, "nitrogen": 26}, "nominal_atomic_percent": {"Si": 29.97, "Ta": 5.29, "O": 47.91, "N": 16.83}, "method": "One small cell of this glass, which a learned potential quenched from the melt. r²SCAN in the DFT code relaxed the atoms without spin, in a cell whose volume the potential had set, and HSE06 was run on the result. A gap lies between a cell's highest filled and lowest empty levels at Γ, so tail and defect states count. The formation energy is from the elements' crystals and O₂ and N₂ molecules, with no correction. The quench is many orders of magnitude faster than any real melt's, and the glass has no hydrogen or pores, so a deposited film may be denser or lighter. This composition may crystallise, unmix or lose nitrogen when it is really melted.", "check_against_measurements": "None of these values has been checked against measurements.", "atoms_in_the_cell": {"N": 14, "O": 39, "Si": 25, "Ta": 4}, "shows_crystalline_order": false, "formation_energy_ev_per_atom": -2.282, "r2scan_gap_ev": 2.598, "hse06_gap_ev": 3.578, "relaxation": {"converged": true, "steps": 8, "energy_change_ev": -0.209, "largest_force_left_ev_per_angstrom": 0.033}, "structure_from_the_learned_potential": {"cubic_cell_side_angstrom": 10.474, "positions_angstrom": {"N": [[1.346, 8.293, 1.921], [6.674, 2.533, 8.919], [8.827, 1.176, 10.421], [3.856, 1.709, 2.086], [2.479, 7.776, 9.857], [3.859, 7.474, 3.873], [8.401, 6.141, 1.321], [4.189, 3.41, 7.327], [0.159, 6.696, 10.084], [2.162, 4.513, 0.536], [9.302, 0.947, 7.989], [8.482, 0.183, 5.263], [1.965, 3.517, 3.467], [3.97, 10.241, 0.504]], "O": [[4.579, 0.92, 7.671], [8.52, 1.473, 2.75], [2.226, 5.76, 5.314], [6.466, 0.73, 1.398], [4.731, 6.695, 6.331], [1.589, 1.415, 0.387], [0.982, 8.983, 4.506], [7.423, 3.169, 1.024], [9.485, 9.535, 2.852], [6.523, 3.446, 5.651], [9.059, 2.711, 6.032], [1.443, 2.466, 8.457], [10.439, 4.695, 2.201], [2.2, 0.79, 3.97], [8.604, 4.631, 9.543], [3.946, 7.679, 1.334], [2.081, 4.985, 8.084], [4.534, 4.802, 4.744], [7.459, 5.952, 6.192], [9.881, 7.015, 3.448], [6.35, 8.03, 4.834], [6.256, 7.513, 2.323], [4.01, 2.272, 9.824], [6.852, 10.293, 8.85], [10.27, 4.754, 5.13], [0.281, 9.556, 10.104], [0.526, 0.706, 5.986], [7.901, 7.211, 9.686], [5.573, 8.198, 10.048], [6.119, 5.071, 10.362], [2.868, 9.921, 6.156], [2.047, 0.021, 8.537], [6.587, 8.077, 7.48], [2.226, 5.942, 2.666], [4.292, 9.11, 8.383], [5.144, 9.777, 3.111], [1.816, 3.284, 6.062], [4.213, 2.3, 4.722], [8.171, 4.886, 3.642]], "Si": [[7.202, 3.824, 10.019], [3.367, 10.296, 7.654], [1.598, 4.539, 2.122], [0.967, 8.22, 0.173], [5.953, 9.003, 8.6], [7.899, 1.105, 8.989], [4.952, 0.349, 1.868], [1.376, 4.373, 4.955], [3.213, 1.377, 0.495], [3.894, 8.616, 10.422], [2.395, 3.445, 7.558], [8.761, 0.215, 3.699], [3.051, 2.136, 3.571], [1.631, 10.344, 5.162], [4.878, 3.47, 5.652], [6.313, 7.137, 6.198], [9.041, 6.12, 10.179], [9.259, 5.684, 2.704], [2.81, 7.41, 2.472], [7.854, 1.612, 1.25], [4.945, 2.318, 8.469], [3.775, 6.207, 5.071], [0.181, 8.424, 3.195], [9.423, 1.116, 6.288], [5.386, 8.218, 3.536]], "Ta": [[1.908, 5.825, 9.736], [0.463, 0.908, 9.324], [8.272, 4.348, 5.435], [6.669, 6.742, 0.647]]}}, "structure_relaxed_by_dft": {"cubic_cell_side_angstrom": 10.474, "positions_angstrom": {"N": [[1.361, 8.302, 1.939], [6.671, 2.527, 8.937], [8.814, 1.185, 10.44], [3.828, 1.693, 2.071], [2.504, 7.754, 9.895], [3.857, 7.492, 3.918], [8.362, 6.119, 1.335], [4.198, 3.383, 7.296], [0.125, 6.71, 10.104], [2.105, 4.57, 0.502], [9.299, 0.923, 8.004], [8.559, 0.158, 5.252], [1.957, 3.548, 3.451], [3.982, 10.222, 0.514]], "O": [[4.603, 0.918, 7.671], [8.509, 1.513, 2.76], [2.212, 5.783, 5.335], [6.444, 0.76, 1.416], [4.735, 6.675, 6.354], [1.586, 1.392, 0.355], [0.962, 9.02, 4.512], [7.418, 3.193, 1.042], [9.496, 9.578, 2.798], [6.519, 3.45, 5.612], [9.056, 2.705, 6.037], [1.456, 2.396, 8.387], [10.438, 4.759, 2.19], [2.137, 0.842, 3.96], [8.567, 4.67, 9.543], [3.989, 7.652, 1.396], [2.076, 4.917, 8.064], [4.504, 4.801, 4.739], [7.454, 5.926, 6.192], [9.845, 7.064, 3.425], [6.349, 8.041, 4.874], [6.286, 7.534, 2.385], [3.992, 2.261, 9.807], [6.842, 10.267, 8.88], [10.268, 4.768, 5.118], [0.292, 9.535, 10.078], [0.562, 0.727, 6.053], [7.844, 7.231, 9.755], [5.526, 8.161, 10.029], [6.093, 5.069, 10.393], [2.905, 9.964, 6.096], [2.108, 10.43, 8.505], [6.655, 8.043, 7.49], [2.252, 5.951, 2.68], [4.347, 9.056, 8.22], [5.128, 9.781, 3.125], [1.835, 3.284, 6.023], [4.206, 2.294, 4.694], [8.173, 4.857, 3.642]], "Si": [[7.189, 3.832, 10.038], [3.43, 10.27, 7.593], [1.594, 4.583, 2.113], [0.99, 8.218, 0.188], [5.961, 8.97, 8.581], [7.905, 1.085, 9.017], [4.946, 0.354, 1.885], [1.374, 4.392, 4.946], [3.202, 1.357, 0.47], [3.897, 8.583, 0.029], [2.412, 3.403, 7.521], [8.823, 0.26, 3.693], [3.03, 2.158, 3.549], [1.626, 10.379, 5.164], [4.874, 3.465, 5.618], [6.312, 7.116, 6.217], [9.007, 6.136, 10.209], [9.249, 5.705, 2.725], [2.816, 7.419, 2.513], [7.846, 1.629, 1.259], [4.956, 2.311, 8.468], [3.765, 6.206, 5.097], [0.171, 8.469, 3.194], [9.44, 1.109, 6.307], [5.387, 8.234, 3.579]], "Ta": [[1.85, 5.824, 9.678], [0.531, 0.851, 9.254], [8.276, 4.328, 5.432], [6.624, 6.738, 0.705]]}}, "run_times": ["a learned potential's quench at 7 K/ps in LAMMPS, 4 melts to a run, 4 runs (397 to 400 atoms): 4,427 to 5,176 s each on 4 vCPUs (AMD EPYC).", "a learned potential's quench of 6 small cells in LAMMPS (82 atoms): 240 s on 4 vCPUs (AMD EPYC).", "r²SCAN relaxation, 6 runs (80 to 82 atoms): 19 to 70 s each on 16 vCPUs (AMD EPYC, Intel Xeon).", "r²SCAN single point, 6 runs (80 to 82 atoms): 9 to 12 s each on 16 vCPUs (AMD EPYC, Intel Xeon).", "HSE06 single point, 6 runs (80 to 82 atoms): 15 to 37 s each on 16 vCPUs (AMD EPYC, Intel Xeon)."]}